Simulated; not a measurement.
{"material": "F-43m BN(100) on C2/c Li₃TaO₄(001)", "family": "junctions of semiconductors and insulators", "design": {"substrate": "Li3TaO4", "film": "BN F-43m", "fit": 1}, "method": "One abrupt interface between two stoichiometric slabs in vacuum, at 0 K, with the film strained to the substrate. Indices are on the axes of each space group's standard setting. Each crystal was relaxed beforehand in r²SCAN+rVV10 in VASP. The learned potential PET-MAD ranked its faces and endings, and with D3 chose the arrangement, and but for magnetic metals and some other magnets set the film's thinning and inner displacements and each slab's far face, which DFT holds as they are. r²SCAN+rVV10 in our DFT code (PAW, 480 eV, dipole correction) relaxed up to 6 Å on each side of the interface, and the same atoms of each slab alone, for up to three pairs of endings. The values are those of the pair with the highest work of separation less the cost of its two cuts, which is the potential's less what the bare slabs gain in DFT. Band edges are those of the unstrained bulk crystals in HSE06, plus any spin–orbit shift from r²SCAN in VASP, lined up by the atoms' potentials in each slab's middle, and followed to the interface along any field there.", "check_against_measurements": {"summary": "The valence offsets were compared with published measurements on 103 pairs, whatever face was measured, and the conduction offsets on 40, many of them derived from measured gaps. They were 0.91 and 0.93 eV off (root mean square). Half of the valence offsets were within 0.38 eV, but 19 missed by over 1 eV, and the worst by 3.9 eV. Sorted afterwards, those with a face that is said to be made neutral by a partly filled plane, or with a warning of a field, did no better than predicting no change, and those with a gap of over 6 eV were about 1.2 eV off. The work and the dipole are unchecked. About a fifth of the library was added after this comparison: most of its magnets, ordered alloys and semimetals, every crystal of over 24 atoms, and those with Pr, Nd or a noble gas.", "properties": {"valence offset": {"bar": "missed, with a mean error in a change of 0.92 eV, against a bar of 0.35 and 1.76 for predicting no change", "least_change_taken_as_resolved": "0.95 eV"}, "conduction offset": {"bar": "missed, with a mean error in a change of 0.70 eV, against a bar of 0.35 and 1.42 for predicting no change", "least_change_taken_as_resolved": "0.95 eV"}}}, "known_limit": "Our DFT code often warns that a k-mesh, which is shifted off Γ, lacks the crystal's symmetry. For 107 bulk crystals with that warning, the HSE06 gaps were within 0.1 eV of VASP's. Its effect on the slabs is untested.", "warnings": ["Only those faces of Li₃TaO₄ that have small cells were tried, so it may have one of lower energy.", "Nothing tests how far the two crystals would react in time, or whether this interface could be grown. Other faces, endings or oxygen contents can give very different values."], "caution": "Some of these results are doubtful; see the notes after them.", "substrate": {"formula": "Li3TaO4", "space_group": "C2/c", "lattice_lengths_A": [8.431, 8.459, 9.246], "face": "(001)", "cells_in_the_ending": 1, "outer_planes_before_relaxing": "Li₃TaO₄, Li₃TaO₄ at 2.2 Å", "on_the_relaxed_bare_face": "each element's outermost atom lies at a depth of 0.0 Å for O, 0.2 Å for Li and 0.5 Å for Ta", "hse06_gap_eV": 6.16, "r2scan_rvv10_gap_without_spin_orbit_coupling_eV": 5.12, "spin_orbit_coupling_included": true, "bare_ionisation_energy_eV": 7.66, "bare_electron_affinity_eV": 1.51}, "film": {"formula": "BN", "space_group": "F-43m", "lattice_lengths_A": [3.611, 3.611, 3.611], "face": "(100)", "cells_in_the_ending": 2, "outer_planes_before_relaxing": "B, N₂ at 0.9 Å, B₂ at 1.8 Å, N₂ at 2.7 Å", "on_the_relaxed_bare_face": "each element's outermost atom lies at a depth of 0.0 Å for B and 0.4 Å for N", "note": "The lattice lengths are the unstrained crystal's, and the bare levels the strained film's.", "hse06_gap_eV": 5.79, "r2scan_rvv10_gap_without_spin_orbit_coupling_eV": 4.96, "spin_orbit_coupling_included": false, "bare_ionisation_energy_eV": 6.86, "bare_electron_affinity_eV": 1.06}, "fit": "10 cells of BN(100) on 2 of Li₃TaO₄(001), with [02-1] along [100], in 71.3 Å² and 320 atoms; the film is strained by +4.8% and +4.4% in the plane and −2.2% along its normal", "values": {"valence_offset_eV": 2.4, "conduction_offset_eV": 2.03, "work_of_separation_J_per_m2": 1.96, "shortest_distance_across_A": 1.39, "interface_dipole_eV": 1.59, "alignment": "staggered (type II), with the lower conduction edge in Li₃TaO₄ and the higher valence edge in BN"}, "standard_errors": {"work_of_separation_J_per_m2": 0.01, "valence_offset_eV": 0.04, "conduction_offset_eV": 0.04, "interface_dipole_eV": 0.05}, "definitions": {"valence_offset_eV": "The film's valence edge less the substrate's.", "conduction_offset_eV": "The film's conduction edge less the substrate's.", "work_of_separation_J_per_m2": "The energy to part the interface into two relaxed slabs, with the film still strained.", "shortest_distance_across_A": "The shortest distance between an atom of the substrate and one of the film.", "interface_dipole_eV": "How far joining raises the film's levels against the substrate's, from where a common vacuum level puts them.", "standard_errors": "Rough allowances for tied endings, a field in a slab, charge in r²SCAN's bands or a semimetal's gap on the k-mesh. They aren't statistical, and leave out the method's own error."}, "search": ["the learned potential PET-MAD, with D3's dispersion, relaxed 64 placings of 4 pairs of endings, and has a work of separation of 2.19 J/m² for this one", "Li₃TaO₄ ends, before relaxing and in one cell of its face, in Li₃TaO₄, Li₃TaO₄ at 2.2 Å", "BN(100) is made neutral by a partly filled outer plane, and ends, before relaxing and in 2 cells of its face, in B, N₂ at 0.9 Å, B₂ at 1.8 Å, N₂ at 2.7 Å"], "other_endings": ["in the same DFT with Li₃TaO₄ ending in Li₃TaO₄, Li₃TaO₄ at 2.1 Å, which ranks 0.02 J/m² behind: valence offset +2.49 eV, conduction offset +2.12 eV, dipole +1.69 eV and work of separation 1.95 J/m², with a bare ionisation energy of 7.65 eV for Li₃TaO₄ and B–O nearest across (its joined cell's furthest atom, of Li, moved 1.48 Å; less sure, for a rearranged joined cell and the start of a reaction or of mixing)", "another pair of endings ties with the first, in this ranking or in the potential's alone, so its values could have come first"], "bonding": "shortest distance across 1.39 Å (B–O, the film's atom first); contacts within 1.17 times their covalent radii and 0.7 Å of both atoms' shortest: B–O 5.6 per nm² at 1.39–1.46 Å, N–Li 7.0 per nm² at 1.90–2.03 Å, N–Ta 2.8 per nm² at 2.15–2.16 Å", "structure": {"cell_A": [[5.952, 5.971, 0.0], [-5.991, 5.971, 0.0], [0.0, 0.0, 48.0]], "symbols": "Li O O Li Ta O Li O O Li O Ta Li O O Li Li O O Li Ta O Li O O Li O Ta Li O O Li Li O O Li Ta O Li O O Li O Ta Li O O Li Li O O Li Ta O Li O O Li O Ta Li O O Li Li O O Li Ta O Li O O Li O Ta Li O O Li Li O O Li Ta O Li O O Li O Ta Li O O Li Li O O Li Ta O Li O O Li O Ta Li O O Li Li O O Li Ta O Li O O Li O Ta Li O O Li Li O O Li Ta O Li O O Li O Ta Li O O Li Li O O Li Ta O Li O O Li O Ta Li O O Li B N N B B N N B B N N B B N N B B N N B B N N B B N N B B N N B B N N B B N N B B N N B B N N B B N N B B N N B B N N B B N N B B N N B B N N B B N N B B N N B B N N B B N N B B N N B B N N B B N N B B N N B B N N B B N N B B N N B B N N B B N N B B N N B B N N B B N N B B N N B B N N B B N N B B N N B B N N B B N N B", "substrate_atoms": 160, "positions_from_the_learned_potential_A": [[0.89, 2.08, 7.26], [-3.48, 6.94, 7.1], [-0.97, 9.61, 7.05], [0.33, 5.12, 7.33], [-2.05, 8.11, 7.52], [-0.72, 6.78, 7.46], [3.65, 5.22, 7.3], [2.32, 3.66, 7.54], [-2.27, 8.29, 9.41], [-3.85, 6.71, 9.38], [0.76, 5.15, 9.39], [2.02, 3.76, 9.44], [-0.47, 6.69, 9.48], [0.84, 2.29, 9.53], [3.63, 5.14, 9.57], [-0.79, 9.72, 9.62], [-2.29, 8.23, 11.47], [2.34, 3.82, 11.43], [-0.82, 6.65, 11.47], [0.76, 2.0, 11.52], [3.71, 5.43, 11.53], [-3.68, 6.67, 11.59], [0.73, 5.32, 11.64], [-0.85, 9.8, 11.63], [3.8, 5.13, 13.49], [2.24, 3.65, 13.5], [0.67, 2.3, 13.54], [-0.77, 9.5, 13.58], [-3.76, 6.98, 13.59], [-2.2, 8.27, 13.64], [0.64, 5.15, 13.68], [-0.76, 6.71, 13.69], [3.73, 5.22, 15.54], [-0.69, 9.8, 15.55], [-3.81, 6.66, 15.59], [-2.52, 8.22, 15.64], [0.94, 5.23, 15.65], [2.18, 3.81, 15.69], [0.83, 2.24, 15.73], [-0.66, 6.64, 15.74], [0.63, 5.31, 17.61], [-0.86, 9.71, 17.62], [-2.21, 8.14, 17.65], [-0.97, 6.72, 17.7], [2.48, 3.73, 17.71], [3.77, 5.29, 17.75], [0.66, 2.15, 17.8], [-3.77, 6.73, 17.8], [0.72, 5.24, 19.66], [-0.67, 6.8, 19.66], [2.16, 3.68, 19.71], [3.73, 4.97, 19.76], [0.74, 2.44, 19.76], [-0.7, 9.65, 19.81], [-2.27, 8.3, 19.84], [-3.83, 6.82, 19.85], [0.8, 2.12, 21.73], [-0.75, 6.63, 21.7], [3.62, 5.28, 21.76], [-3.77, 6.52, 21.78], [-0.83, 9.95, 21.81], [0.79, 5.27, 21.87], [-2.37, 8.19, 21.9], [2.24, 3.73, 21.85], [0.75, 2.23, 23.75], [-3.65, 6.87, 23.71], [-0.92, 9.7, 23.86], [0.59, 5.24, 23.85], [-2.04, 8.2, 23.85], [-0.78, 6.86, 23.87], [3.59, 5.22, 24.05], [2.14, 3.77, 24.11], [-2.42, 8.37, 25.78], [-3.81, 6.63, 25.51], [0.43, 4.81, 26.36], [1.83, 3.47, 26.02], [-1.3, 7.46, 26.94], [0.88, 1.95, 25.79], [3.29, 5.02, 26.29], [-0.88, 9.95, 25.9], [0.87, 8.05, 7.26], [2.49, 6.94, 7.1], [-0.95, 3.64, 7.05], [0.31, 11.09, 7.33], [-2.03, 2.14, 7.52], [-0.7, 0.81, 7.46], [-2.32, 5.22, 7.3], [-3.65, 3.66, 7.54], [-2.25, 2.32, 9.41], [2.13, 6.71, 9.38], [0.74, 11.12, 9.39], [2.0, 9.74, 9.44], [-0.45, 0.72, 9.48], [0.82, 8.26, 9.53], [-2.34, 5.14, 9.57], [-0.78, 3.75, 9.62], [3.68, 8.23, 11.47], [-3.63, 3.82, 11.43], [5.15, 6.65, 11.47], [0.74, 7.97, 11.52], [-2.26, 5.43, 11.53], [2.3, 6.67, 11.59], [-5.25, 5.32, 11.64], [-0.83, 3.83, 11.63], [-2.17, 5.13, 13.49], [2.22, 9.62, 13.5], [0.65, 8.27, 13.54], [-0.75, 3.53, 13.58], [2.21, 6.98, 13.59], [-2.18, 2.3, 13.64], [0.62, 11.12, 13.68], [5.21, 6.71, 13.69], [-2.24, 5.22, 15.54], [-0.67, 3.83, 15.55], [2.16, 6.66, 15.59], [3.45, 8.22, 15.64], [-5.04, 5.23, 15.65], [-3.8, 3.81, 15.69], [0.81, 8.21, 15.73], [-0.64, 0.67, 15.74], [0.61, 11.28, 17.61], [-0.84, 3.74, 17.62], [3.76, 8.14, 17.65], [5.0, 6.72, 17.7], [-3.49, 3.73, 17.71], [-2.2, 5.29, 17.75], [0.64, 8.12, 17.8], [2.2, 6.73, 17.8], [-5.25, 5.24, 19.66], [-0.65, 0.83, 19.66], [2.14, 9.65, 19.71], [-2.25, 4.97, 19.76], [0.72, 8.42, 19.76], [-0.68, 3.68, 19.81], [-2.25, 2.33, 19.84], [2.14, 6.82, 19.85], [0.84, 8.12, 21.74], [5.19, 6.6, 21.67], [-2.34, 5.27, 21.79], [2.19, 6.51, 21.81], [-0.78, 3.93, 21.83], [-5.17, 5.27, 21.91], [3.68, 8.11, 22.0], [2.2, 9.67, 21.89], [0.82, 8.09, 24.02], [2.3, 6.76, 23.79], [-0.85, 3.63, 23.86], [0.32, 11.18, 23.84], [-2.05, 2.15, 23.91], [5.06, 6.69, 24.09], [-2.06, 5.28, 23.81], [2.33, 9.38, 24.19], [-1.97, 2.51, 26.23], [2.15, 6.67, 26.82], [0.78, 11.01, 25.73], [-3.67, 4.04, 26.05], [-0.26, 0.53, 26.19], [1.04, 8.29, 26.32], [-2.42, 5.34, 25.73], [-1.04, 4.06, 25.75], [-2.62, 4.29, 40.95], [5.15, 6.64, 40.6], [-2.04, 3.14, 40.6], [0.37, 1.31, 39.72], [-0.83, 3.7, 39.73], [-0.25, 2.49, 38.83], [3.36, 7.29, 38.83], [-2.62, 4.29, 37.95], [-1.42, 1.9, 37.94], [5.13, 6.68, 37.08], [-2.02, 3.1, 37.08], [0.38, 1.31, 36.19], [-0.83, 3.69, 36.19], [-0.23, 2.5, 35.31], [3.34, 7.28, 35.31], [-2.62, 4.29, 34.43], [-1.42, 1.9, 34.43], [5.13, 6.68, 33.54], [-2.02, 3.1, 33.54], [2.74, 8.47, 32.66], [-0.83, 3.69, 32.66], [-0.23, 2.5, 31.78], [3.34, 7.28, 31.78], [-2.62, 4.28, 30.9], [-1.42, 1.91, 30.9], [5.15, 6.68, 30.04], [-2.04, 3.12, 30.01], [2.74, 8.42, 29.13], [-0.82, 3.69, 29.08], [-0.35, 2.48, 28.23], [3.39, 7.29, 28.3], [-1.58, 2.07, 27.55], [0.96, 3.1, 40.95], [-3.2, 5.44, 40.6], [1.54, 1.95, 40.6], [-2.03, 6.08, 39.72], [-3.23, 8.47, 39.73], [-2.65, 7.27, 38.83], [-5.0, 6.09, 38.83], [0.97, 3.1, 37.95], [-3.82, 6.68, 37.94], [-3.22, 5.49, 37.08], [1.57, 1.9, 37.08], [-2.03, 6.08, 36.19], [-3.23, 8.47, 36.19], [-2.63, 7.28, 35.31], [-5.01, 6.08, 35.31], [0.97, 3.1, 34.43], [-3.82, 6.68, 34.43], [-3.22, 5.49, 33.54], [1.57, 1.9, 33.54], [0.38, 1.31, 32.66], [-3.23, 8.47, 32.66], [-2.63, 7.28, 31.78], [-5.01, 6.08, 31.78], [0.97, 3.11, 30.9], [-3.83, 6.68, 30.88], [-3.22, 5.43, 30.0], [1.55, 1.95, 30.0], [0.29, 1.38, 29.1], [-3.21, 8.53, 29.12], [-2.66, 7.23, 28.28], [-5.01, 6.12, 28.27], [-3.84, 6.69, 28.03], [2.15, 6.68, 40.95], [-2.02, 9.02, 40.6], [2.73, 5.53, 40.6], [-0.85, 9.67, 39.72], [3.94, 6.08, 39.73], [4.52, 4.88, 38.83], [2.18, 3.7, 38.83], [2.15, 6.68, 37.95], [3.35, 4.29, 37.94], [-2.04, 9.07, 37.08], [2.75, 5.49, 37.08], [-0.85, 9.67, 36.19], [3.94, 6.08, 36.19], [4.54, 4.89, 35.31], [2.16, 3.69, 35.31], [2.15, 6.68, 34.43], [3.35, 4.29, 34.43], [-2.04, 9.07, 33.54], [2.75, 5.49, 33.54], [1.56, 4.89, 32.66], [3.94, 6.08, 32.66], [4.54, 4.89, 31.78], [2.16, 3.69, 31.78], [2.16, 6.68, 30.9], [3.35, 4.29, 30.91], [-2.04, 9.06, 30.04], [2.76, 5.49, 30.03], [1.57, 4.94, 29.14], [3.99, 6.11, 29.14], [4.57, 4.88, 28.34], [2.32, 3.74, 28.15], [3.45, 4.55, 27.59], [-0.26, 11.46, 40.95], [1.57, 7.83, 40.6], [0.32, 10.31, 40.6], [2.74, 8.47, 39.72], [-4.41, 4.89, 39.73], [2.12, 9.66, 38.83], [-0.23, 8.48, 38.83], [-0.26, 11.46, 37.95], [0.95, 9.07, 37.94], [1.55, 7.87, 37.08], [0.35, 10.26, 37.08], [2.74, 8.47, 36.19], [-4.41, 4.89, 36.19], [2.14, 9.67, 35.31], [-0.25, 8.47, 35.31], [-0.26, 11.46, 34.43], [0.95, 9.07, 34.43], [1.55, 7.87, 33.54], [0.35, 10.26, 33.54], [-0.85, 9.67, 32.66], [-4.41, 4.89, 32.66], [2.14, 9.67, 31.78], [-0.25, 8.47, 31.78], [-0.25, 11.46, 30.91], [0.96, 9.06, 30.9], [1.55, 7.85, 30.04], [0.35, 10.27, 30.04], [-0.85, 9.67, 29.15], [-4.46, 4.84, 29.12], [1.97, 9.61, 28.15], [-0.28, 8.46, 28.35], [0.85, 8.78, 27.6], [-1.44, 7.87, 40.95], [0.38, 4.25, 40.6], [-0.86, 6.72, 40.6], [1.56, 4.89, 39.72], [0.35, 7.28, 39.73], [0.94, 6.07, 38.83], [-1.41, 4.9, 38.83], [-1.44, 7.88, 37.95], [-0.24, 5.49, 37.94], [0.37, 4.29, 37.08], [-0.84, 6.68, 37.08], [1.56, 4.89, 36.19], [0.36, 7.28, 36.19], [0.96, 6.08, 35.31], [-1.43, 4.89, 35.31], [-1.44, 7.87, 34.43], [-0.24, 5.49, 34.43], [0.37, 4.29, 33.54], [-0.84, 6.68, 33.54], [-2.03, 6.08, 32.66], [0.36, 7.28, 32.66], [0.96, 6.08, 31.78], [-1.43, 4.89, 31.78], [-1.45, 7.86, 30.91], [-0.23, 5.47, 30.91], [0.39, 4.27, 30.02], [-0.85, 6.67, 30.05], [-1.96, 6.0, 29.12], [0.33, 7.25, 29.17], [0.91, 6.1, 28.32], [-1.31, 4.92, 28.23], [-0.06, 5.31, 27.61]], "relaxed_positions_A": [[0.89, 2.08, 7.26], [-3.48, 6.94, 7.1], [-0.97, 9.61, 7.05], [0.33, 5.12, 7.33], [-2.05, 8.11, 7.52], [-0.72, 6.78, 7.46], [3.65, 5.22, 7.3], [2.32, 3.66, 7.54], [-2.27, 8.29, 9.41], [-3.85, 6.71, 9.38], [0.76, 5.15, 9.39], [2.02, 3.76, 9.44], [-0.47, 6.69, 9.48], [0.84, 2.29, 9.53], [3.63, 5.14, 9.57], [-0.79, 9.72, 9.62], [-2.29, 8.23, 11.47], [2.34, 3.82, 11.43], [-0.82, 6.65, 11.47], [0.76, 2.0, 11.52], [3.71, 5.43, 11.53], [-3.68, 6.67, 11.59], [0.73, 5.32, 11.64], [-0.85, 9.8, 11.63], [3.8, 5.13, 13.49], [2.24, 3.65, 13.5], [0.67, 2.3, 13.54], [-0.77, 9.5, 13.58], [-3.76, 6.98, 13.59], [-2.2, 8.27, 13.64], [0.64, 5.15, 13.68], [-0.76, 6.71, 13.69], [3.73, 5.22, 15.54], [-0.69, 9.8, 15.55], [-3.81, 6.66, 15.59], [-2.52, 8.22, 15.64], [0.94, 5.23, 15.65], [2.18, 3.81, 15.69], [0.83, 2.24, 15.73], [-0.66, 6.64, 15.74], [0.63, 5.31, 17.61], [-0.86, 9.71, 17.62], [-2.21, 8.14, 17.65], [-0.97, 6.72, 17.7], [2.48, 3.73, 17.71], [3.77, 5.29, 17.75], [0.66, 2.15, 17.8], [-3.77, 6.73, 17.8], [0.72, 5.24, 19.66], [-0.67, 6.8, 19.66], [2.16, 3.68, 19.71], [3.73, 4.97, 19.76], [0.74, 2.44, 19.76], [-0.7, 9.65, 19.81], [-2.27, 8.3, 19.84], [-3.83, 6.82, 19.85], [0.8, 2.13, 21.72], [-0.73, 6.67, 21.77], [3.61, 5.28, 21.72], [-3.76, 6.51, 21.8], [-0.85, 9.95, 21.84], [0.79, 5.27, 21.89], [-2.39, 8.19, 21.92], [2.21, 3.72, 21.9], [0.76, 2.19, 23.8], [-3.65, 6.84, 23.71], [-0.96, 9.73, 23.9], [0.63, 5.18, 23.9], [-2.06, 8.22, 23.88], [-0.78, 6.88, 23.88], [3.54, 5.22, 24.24], [2.11, 3.7, 24.17], [-2.44, 8.31, 25.81], [-3.81, 6.6, 25.5], [0.45, 4.81, 26.36], [1.78, 3.38, 26.12], [-1.29, 7.42, 26.95], [0.86, 1.85, 25.81], [3.28, 4.98, 26.29], [-0.88, 9.94, 25.94], [0.87, 8.05, 7.26], [2.49, 6.94, 7.1], [-0.95, 3.64, 7.05], [0.31, 11.09, 7.33], [-2.03, 2.14, 7.52], [-0.7, 0.81, 7.46], [-2.32, 5.22, 7.3], [-3.65, 3.66, 7.54], [-2.25, 2.32, 9.41], [2.13, 6.71, 9.38], [0.74, 11.12, 9.39], [2.0, 9.74, 9.44], [-0.45, 0.72, 9.48], [0.82, 8.26, 9.53], [-2.34, 5.14, 9.57], [-0.78, 3.75, 9.62], [3.68, 8.23, 11.47], [-3.63, 3.82, 11.43], [5.15, 6.65, 11.47], [0.74, 7.97, 11.52], [-2.26, 5.43, 11.53], [2.3, 6.67, 11.59], [-5.25, 5.32, 11.64], [-0.83, 3.83, 11.63], [-2.17, 5.13, 13.49], [2.22, 9.62, 13.5], [0.65, 8.27, 13.54], [-0.75, 3.53, 13.58], [2.21, 6.98, 13.59], [-2.18, 2.3, 13.64], [0.62, 11.12, 13.68], [5.21, 6.71, 13.69], [-2.24, 5.22, 15.54], [-0.67, 3.83, 15.55], [2.16, 6.66, 15.59], [3.45, 8.22, 15.64], [-5.04, 5.23, 15.65], [-3.8, 3.81, 15.69], [0.81, 8.21, 15.73], [-0.64, 0.67, 15.74], [0.61, 11.28, 17.61], [-0.84, 3.74, 17.62], [3.76, 8.14, 17.65], [5.0, 6.72, 17.7], [-3.49, 3.73, 17.71], [-2.2, 5.29, 17.75], [0.64, 8.12, 17.8], [2.2, 6.73, 17.8], [-5.25, 5.24, 19.66], [-0.65, 0.83, 19.66], [2.14, 9.65, 19.71], [-2.25, 4.97, 19.76], [0.72, 8.42, 19.76], [-0.68, 3.68, 19.81], [-2.25, 2.33, 19.84], [2.14, 6.82, 19.85], [0.82, 8.11, 21.72], [5.18, 6.61, 21.74], [-2.33, 5.28, 21.79], [2.2, 6.51, 21.83], [-0.77, 3.95, 21.84], [-5.17, 5.26, 21.9], [3.64, 8.13, 22.0], [2.15, 9.64, 21.99], [0.85, 7.99, 24.25], [2.32, 6.73, 23.81], [-0.84, 3.64, 23.86], [0.3, 11.19, 23.88], [-2.03, 2.16, 23.93], [5.08, 6.7, 23.94], [-2.06, 5.3, 23.82], [2.33, 9.36, 24.19], [-1.94, 2.52, 26.2], [2.2, 6.63, 26.85], [0.77, 10.96, 25.75], [-3.66, 4.01, 26.06], [-0.08, 0.3, 26.75], [1.11, 8.24, 26.33], [-2.43, 5.34, 25.73], [-1.04, 4.1, 25.76], [-2.56, 4.28, 40.98], [5.21, 6.62, 40.63], [-1.98, 3.13, 40.63], [0.44, 1.29, 39.75], [-0.77, 3.68, 39.75], [-0.18, 2.48, 38.86], [3.42, 7.27, 38.86], [-2.56, 4.28, 37.97], [-1.36, 1.89, 37.97], [5.2, 6.67, 37.1], [-1.96, 3.08, 37.1], [0.44, 1.29, 36.22], [-0.77, 3.68, 36.22], [-0.16, 2.49, 35.34], [3.4, 7.26, 35.34], [-2.56, 4.28, 34.46], [-1.36, 1.89, 34.46], [5.2, 6.67, 33.57], [-1.96, 3.08, 33.57], [2.8, 8.46, 32.69], [-0.77, 3.68, 32.69], [-0.16, 2.49, 31.81], [3.4, 7.26, 31.81], [-2.56, 4.26, 30.92], [-1.36, 1.9, 30.92], [5.21, 6.68, 30.05], [-1.98, 3.1, 30.02], [2.8, 8.4, 29.14], [-0.77, 3.68, 29.1], [-0.26, 2.47, 28.2], [3.46, 7.28, 28.27], [-1.52, 2.09, 27.53], [1.02, 3.08, 40.98], [-3.14, 5.43, 40.63], [1.6, 1.93, 40.63], [-1.97, 6.07, 39.75], [-3.17, 8.46, 39.75], [-2.59, 7.25, 38.86], [-4.94, 6.08, 38.86], [1.03, 3.09, 37.97], [-3.76, 6.67, 37.97], [-3.16, 5.47, 37.1], [1.63, 1.89, 37.1], [-1.97, 6.07, 36.22], [-3.17, 8.46, 36.22], [-2.57, 7.26, 35.34], [-4.95, 6.07, 35.34], [1.03, 3.08, 34.46], [-3.76, 6.67, 34.46], [-3.16, 5.47, 33.57], [1.63, 1.89, 33.57], [0.44, 1.29, 32.69], [-3.17, 8.46, 32.69], [-2.57, 7.26, 31.81], [-4.95, 6.07, 31.81], [1.03, 3.1, 30.92], [-3.76, 6.66, 30.91], [-3.15, 5.41, 30.02], [1.61, 1.94, 30.02], [0.37, 1.37, 29.14], [-3.14, 8.52, 29.15], [-2.59, 7.23, 28.32], [-4.91, 6.1, 28.3], [-3.75, 6.66, 28.06], [2.21, 6.67, 40.98], [-1.96, 9.01, 40.63], [2.79, 5.52, 40.63], [-0.79, 9.65, 39.75], [4.0, 6.07, 39.75], [4.58, 4.87, 38.86], [2.24, 3.69, 38.86], [2.21, 6.67, 37.97], [3.41, 4.28, 37.97], [-1.98, 9.06, 37.1], [2.81, 5.47, 37.1], [-0.79, 9.65, 36.22], [4.0, 6.07, 36.22], [4.6, 4.88, 35.34], [2.22, 3.68, 35.34], [2.21, 6.67, 34.46], [3.41, 4.28, 34.46], [-1.98, 9.06, 33.57], [2.81, 5.47, 33.57], [1.62, 4.88, 32.69], [4.0, 6.07, 32.69], [4.6, 4.88, 31.81], [2.22, 3.68, 31.81], [2.21, 6.67, 30.93], [3.41, 4.28, 30.93], [-1.98, 9.06, 30.05], [2.82, 5.49, 30.04], [1.62, 4.94, 29.16], [4.05, 6.11, 29.14], [4.65, 4.88, 28.3], [2.38, 3.72, 28.17], [3.49, 4.54, 27.59], [-0.2, 11.44, 40.98], [1.63, 7.82, 40.63], [0.38, 10.29, 40.63], [2.8, 8.46, 39.75], [-4.35, 4.88, 39.75], [2.18, 9.64, 38.86], [-0.17, 8.47, 38.86], [-0.19, 11.44, 37.97], [1.01, 9.06, 37.97], [1.61, 7.86, 37.1], [0.41, 10.25, 37.1], [2.8, 8.46, 36.22], [-4.35, 4.88, 36.22], [2.2, 9.65, 35.34], [-0.18, 8.46, 35.34], [-0.19, 11.44, 34.46], [1.01, 9.06, 34.46], [1.61, 7.86, 33.57], [0.41, 10.25, 33.57], [-0.79, 9.65, 32.69], [-4.35, 4.88, 32.69], [2.2, 9.65, 31.81], [-0.18, 8.46, 31.81], [-0.19, 11.45, 30.92], [1.01, 9.05, 30.93], [1.61, 7.85, 30.05], [0.41, 10.25, 30.05], [-0.79, 9.66, 29.16], [-4.39, 4.82, 29.14], [2.03, 9.59, 28.16], [-0.24, 8.45, 28.34], [0.92, 8.74, 27.62], [-1.38, 7.86, 40.98], [0.45, 4.23, 40.63], [-0.8, 6.71, 40.63], [1.62, 4.88, 39.75], [0.42, 7.27, 39.75], [1.0, 6.06, 38.86], [-1.35, 4.88, 38.86], [-1.38, 7.86, 37.97], [-0.17, 5.47, 37.97], [0.43, 4.28, 37.1], [-0.78, 6.67, 37.1], [1.62, 4.88, 36.22], [0.42, 7.26, 36.22], [1.02, 6.07, 35.34], [-1.37, 4.88, 35.34], [-1.38, 7.86, 34.46], [-0.17, 5.47, 34.46], [0.43, 4.28, 33.57], [-0.78, 6.67, 33.57], [-1.97, 6.07, 32.69], [0.42, 7.26, 32.69], [1.02, 6.07, 31.81], [-1.37, 4.88, 31.81], [-1.38, 7.86, 30.93], [-0.17, 5.47, 30.93], [0.45, 4.25, 30.03], [-0.79, 6.66, 30.07], [-1.9, 5.99, 29.16], [0.38, 7.23, 29.19], [0.97, 6.07, 28.32], [-1.27, 4.91, 28.24], [-0.01, 5.29, 27.64]], "largest_force_eV_per_A": 0.065}, "notes_on_the_results": {"warnings": ["BN's bare levels, and so the dipole, are those of its partly filled plane, and may be far from a real surface's. So may the line-up, where the crystals hardly bond.", "The joined cell has rearranged, moving an atom of Li in Li₃TaO₄ by 1.5 Å, and another search could end elsewhere.", "The crystals have begun to react or mix, and the values include that. These atoms have lost at least half of their shortest bonds to their own crystal, and are bonded to the other: 1 O of Li₃TaO₄ (from Li to B)."]}, "run_times": ["structure search with the learned potential PET-MAD and D3 (320 atoms): 1,271 s on 16 vCPUs (Intel Xeon).", "r²SCAN+rVV10 potentials and edges of a bulk crystal in our DFT code, 2 runs (2 to 32 atoms): 5 to 25 s each on 16 vCPUs (AMD EPYC).", "HSE06 band edges of a bulk crystal in our DFT code (32 atoms): 13 s on 60 vCPUs (AMD EPYC).", "HSE06 band edges of a bulk crystal in our DFT code (2 atoms): 6 s on 16 vCPUs (AMD EPYC).", "r²SCAN+rVV10 relaxation of a slab in our DFT code, 7 runs (160 to 320 atoms): 76 to 2,538 s each on 16 vCPUs (AMD EPYC, Intel Xeon).", "r²SCAN+rVV10 single point of a slab in our DFT code, 5 runs (160 to 320 atoms): 110 to 831 s each on 16 vCPUs (Intel Xeon)."]}